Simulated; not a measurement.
{"formula": "Y10NiSb5", "space_group": "Pmc2_1", "property": "orbital make-up of the electronic states", "method": {"name": "r²SCAN+rVV10, with Löwdin's projections of the states", "program": "our DFT code", "known_error": "In our tests on 61 crystals, our DFT code and VASP agreed within 0.05 eV on a centre and 1 point on a share nine times in ten, but another choice of orbitals often changes a share by 10 to 60% of itself, and typically moves a centre by 0.1 eV, or by 0.3 for an early metal's d and 0.7 for a metal's p."}, "notes": ["Our DFT code projects the states on free atoms' orbitals, made orthogonal by Löwdin's method, and our own script averages over energy, so counts and shares are approximate.", "A shell's centre is the mean energy of the middle 80% of its filled states, over all its element's atoms, and its marks are the means around their 10% and 90% points. Its count includes its share of the bonds, so a formally empty shell has one too.", "Energies are from the Fermi level, and states are counted down to −12 eV, or −17 for Y 4d, Sb 5s and Sb 5p. A shell may have gaps between its marks, so its centre is a mean and needn't be a level. Weight in a distant band can pull a mark far out, and the centre too.", "Densities of states are of both spins, and are converged to about 5%, except beside narrow peaks and in dips. Those at the Fermi level are averaged over about 0.1 eV, so beside a steep edge they take in its tail.", "The rest of the states lies in shells that aren't named, such as most elements' outer s, or in no orbital, as between the atoms. Most metals' empty p shells aren't projected on, so their neighbours' counts and shares take in part of that weight.", "The d shell of Y is wide enough to take in part of the neighbours' states, so its weight in the filled states and at the Fermi level can be too high.", "These states are calculated without spin–orbit coupling, which would split Sb 5p."], "caution": "The crystal's structure or ground state is in some doubt; see the notes after the results.", "values": {"filled_shells": {"Y 4d": {"electrons_per_atom": 2.1, "centre_eV": -1.94, "lower_mark_eV": -5.8, "upper_mark_eV": -0.3}, "Ni 3d": {"electrons_per_atom": 8.8, "centre_eV": -2.19, "lower_mark_eV": -2.4, "upper_mark_eV": -2.0}, "Sb 5s": {"electrons_per_atom": 1.5, "centre_eV": -9.92, "lower_mark_eV": -10.3, "upper_mark_eV": -9.0}, "Sb 5p": {"electrons_per_atom": 3.8, "centre_eV": -3.17, "lower_mark_eV": -4.4, "upper_mark_eV": -2.0}}, "states_at_the_fermi_level_per_eV_per_atom": 0.57, "mean_states_per_eV_per_atom_in_ranges_from_the_fermi_level": {"−1.5 to 0 eV": 0.54, "−0.3 to 0 eV": 0.67, "0 to 0.3 eV": 0.81, "0 to 1.5 eV": 0.78}, "shares_at_the_fermi_level_percent": {"Y 4d": 80, "Sb 5p": 4, "Ni 3d": 4, "the rest": 12}, "states_at_the_fermi_level_per_eV_per_atom_of_its_element": {"Y 4d": 0.73, "Ni 3d": 0.34, "Sb 5s": 0.008, "Sb 5p": 0.072}}, "structure": {"cell": {"a": 9.134, "b": 7.985, "c": 11.956}, "sites": [["Y", "2a", 0, 0.0913, 0], ["Y", "2a", 0, 0.2013, 0.2932], ["Y", "2a", 0, 0.3789, 0.5999], ["Y", "2b", 0.5, 0.0945, 0.0065], ["Y", "2b", 0.5, 0.2695, 0.2907], ["Y", "2b", 0.5, 0.4214, 0.5692], ["Y", "4c", 0.1864, 0.4368, 0.8624], ["Y", "4c", 0.2782, 0.069, 0.7273], ["Ni", "2a", 0, 0.1739, 0.7827], ["Sb", "2b", 0.5, 0.3421, 0.8183], ["Sb", "4c", 0.2422, 0.3167, 0.1214], ["Sb", "4c", 0.2574, 0.1836, 0.4666]], "relaxed_in": "r²SCAN+rVV10", "starting_structure": "a guess, made by putting other elements into another crystal's structure, and relaxing or resizing it with learned potentials"}, "ground_state": {"method": "r²SCAN+rVV10", "program": "our DFT code", "energy_above_hull_meV_per_atom": 7, "magnetic_order": "ferromagnetic", "kind_of_order_is_decided_in_this_method": false}, "notes_on_the_results": {"notes": ["Within 1.5 eV of the Fermi level the density of states, per eV and atom and averaged over about 0.1 eV, is highest (0.92) at +0.45 eV. Within 1.5 eV of the Fermi level it is lowest (0.029) at the lower end of that range.", "The remaining notes are on the crystal's structure and ground state.", "The magnetic order is undecided, since the lowest states are too close to rank with confidence. DFT often gives a metal weak moments that the real one lacks, so this one's may not be real."]}, "run_times": {"this_property": ["Our DFT code, r²SCAN+rVV10 single point with density of states, with its SCF unconverged (32 atoms, 60 k-points, 432-point k-mesh for the density of states, spin-polarised): 30 min on 16 vCPUs (Intel Xeon).", "Our DFT code, r²SCAN+rVV10 single point with density of states (32 atoms, 60 k-points, 432-point k-mesh for the density of states, spin-polarised): 27 min on 32 vCPUs (Intel Xeon).", "Together these used 22 vCPU-hours."]}}